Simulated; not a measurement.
{"material": "amorphous Si₆₀Ta₂₆Y₁₄ oxynitride with 12% N", "family": "silicate, aluminate and oxynitride glasses", "design": {"Al": 0, "Mg": 0, "Sr": 0, "La": 0, "Y": 14, "Sc": 0, "Ta": 26, "Ti": 0, "nitrogen": 12}, "nominal_atomic_percent": {"Si": 20.39, "Ta": 8.83, "Y": 4.76, "O": 58.1, "N": 7.92}, "method": "One small cell of this glass, which a learned potential quenched from the melt. r²SCAN in the DFT code relaxed the atoms without spin, in a cell whose volume the potential had set, and HSE06 was run on the result. A gap lies between a cell's highest filled and lowest empty levels at Γ, so tail and defect states count. The formation energy is from the elements' crystals and O₂ and N₂ molecules, with no correction. The quench is many orders of magnitude faster than any real melt's, and the glass has no hydrogen or pores, so a deposited film may be denser or lighter. This composition may crystallise, unmix or lose nitrogen when it is really melted.", "check_against_measurements": "None of these values has been checked against measurements.", "atoms_in_the_cell": {"N": 6, "O": 48, "Si": 16, "Ta": 7, "Y": 5}, "shows_crystalline_order": false, "formation_energy_ev_per_atom": -2.81, "r2scan_gap_ev": 3.299, "hse06_gap_ev": 4.32, "relaxation": {"converged": true, "steps": 13, "energy_change_ev": -0.323, "largest_force_left_ev_per_angstrom": 0.037}, "structure_from_the_learned_potential": {"cubic_cell_side_angstrom": 10.629, "positions_angstrom": {"N": [[5.018, 1.413, 0.36], [9.305, 3.601, 9.411], [7.783, 2.337, 0.878], [3.478, 7.046, 1.605], [9.452, 0.272, 3.348], [6.256, 7.045, 9.913]], "O": [[8.713, 6.06, 8.162], [1.652, 7.868, 6.917], [8.906, 0.985, 6.019], [6.714, 4.474, 8.85], [1.383, 6.622, 3.323], [0.456, 10.173, 6.609], [2.334, 9.806, 0.053], [5.451, 4.376, 4.971], [1.023, 4.32, 7.999], [7.573, 3.818, 6.179], [2.863, 4.336, 5.579], [0.963, 1.177, 1.816], [3.559, 1.3, 4.018], [7.597, 5.444, 3.855], [7.622, 2.893, 3.758], [3.796, 2.002, 6.337], [3.666, 5.038, 3.232], [3.421, 6.849, 9.254], [6.701, 0.769, 2.813], [4.616, 4.321, 0.096], [0.818, 1.854, 5.618], [0.106, 9.02, 8.92], [4.458, 4.911, 7.799], [7.422, 6.99, 5.944], [6.081, 7.529, 2.737], [4.629, 8.984, 0.733], [3.819, 9.964, 5.79], [6.586, 1.558, 8.565], [5.595, 3.229, 2.24], [3.764, 6.672, 5.374], [7.103, 9.775, 10.345], [1.689, 5.017, 1.377], [0.888, 7.531, 0.301], [7.694, 8.46, 8.204], [1.507, 3.241, 3.434], [10.296, 9.767, 0.983], [9.088, 7.488, 3.084], [8.915, 7.882, 10.498], [6.005, 1.096, 5.476], [1.069, 2.824, 10.198], [9.729, 7.928, 6.669], [9.985, 3.832, 1.607], [1.397, 9.73, 3.118], [8.251, 5.16, 0.253], [10.603, 1.777, 8.009], [4.061, 9.173, 3.203], [7.465, 9.26, 4.613], [3.114, 2.627, 1.483]], "Si": [[2.546, 5.92, 2.445], [0.344, 8.726, 7.326], [8.847, 3.59, 0.453], [10.414, 1.035, 6.594], [4.436, 0.741, 5.407], [7.12, 4.187, 4.71], [7.424, 8.253, 9.808], [8.326, 7.348, 7.22], [4.047, 5.214, 4.787], [0.127, 10.48, 2.411], [10.375, 8.656, 10.462], [4.707, 8.145, 2.147], [6.924, 2.308, 2.382], [8.243, 4.923, 9.18], [0.237, 3.181, 8.817], [4.614, 2.944, 0.969]], "Ta": [[5.152, 5.62, 9.453], [2.908, 8.065, 0.022], [1.225, 3.044, 1.459], [2.358, 2.575, 4.938], [7.941, 0.436, 4.368], [7.525, 7.416, 4.013], [6.711, 1.006, 10.294]], "Y": [[10.274, 6.237, 1.84], [5.841, 3.027, 7.147], [3.277, 0.23, 1.824], [2.464, 5.801, 7.364], [2.527, 8.58, 4.752]]}}, "structure_relaxed_by_dft": {"cubic_cell_side_angstrom": 10.629, "positions_angstrom": {"N": [[5.036, 1.388, 0.309], [9.309, 3.654, 9.394], [7.764, 2.307, 0.832], [3.283, 7.125, 1.876], [9.481, 0.195, 3.37], [6.236, 7.031, 9.889]], "O": [[8.679, 6.082, 8.19], [1.698, 7.893, 6.91], [8.955, 1.024, 6.011], [6.69, 4.458, 8.858], [1.178, 6.381, 3.43], [0.448, 10.168, 6.699], [2.294, 9.699, 0.047], [5.582, 4.556, 4.856], [1.024, 4.352, 7.957], [7.651, 3.871, 6.105], [2.943, 4.383, 5.567], [0.916, 1.163, 1.777], [3.551, 1.334, 4.034], [7.91, 5.495, 3.797], [7.644, 2.958, 3.676], [3.861, 2.101, 6.331], [3.622, 4.979, 3.221], [3.331, 6.756, 9.369], [6.743, 0.775, 2.823], [4.576, 4.289, 0.047], [0.908, 1.799, 5.633], [0.153, 8.858, 8.979], [4.531, 5.058, 7.688], [7.477, 6.983, 5.904], [5.999, 7.46, 2.819], [4.513, 8.871, 0.782], [3.841, 10.063, 5.854], [6.699, 1.627, 8.571], [5.572, 3.192, 2.2], [3.788, 6.742, 5.254], [7.032, 9.755, 10.32], [1.672, 4.969, 1.374], [0.759, 7.433, 0.465], [7.696, 8.487, 8.158], [1.502, 3.217, 3.42], [10.256, 9.761, 0.954], [9.031, 7.689, 3.018], [8.838, 7.876, 10.484], [6.052, 1.161, 5.465], [1.038, 2.869, 10.168], [9.772, 7.897, 6.688], [9.98, 3.747, 1.578], [1.441, 9.696, 3.055], [8.209, 5.12, 0.298], [10.62, 1.805, 8.002], [4.154, 9.298, 3.252], [7.466, 9.286, 4.636], [3.118, 2.553, 1.424]], "Si": [[2.416, 5.835, 2.546], [0.372, 8.701, 7.37], [8.834, 3.557, 0.425], [10.448, 1.038, 6.599], [4.473, 0.83, 5.439], [7.25, 4.27, 4.628], [7.379, 8.262, 9.754], [8.344, 7.351, 7.206], [4.111, 5.259, 4.736], [0.145, 10.43, 2.379], [10.315, 8.571, 10.512], [4.635, 8.134, 2.245], [6.919, 2.299, 2.36], [8.198, 4.955, 9.216], [0.222, 3.223, 8.773], [4.616, 2.923, 0.911]], "Ta": [[5.124, 5.63, 9.414], [2.756, 7.952, 0.157], [1.243, 3.011, 1.413], [2.386, 2.624, 4.928], [7.984, 0.444, 4.38], [7.52, 7.481, 4.0], [6.728, 0.999, 10.253]], "Y": [[10.109, 6.09, 2.067], [5.932, 3.061, 7.082], [3.28, 0.175, 1.773], [2.481, 5.824, 7.334], [2.631, 8.687, 4.808]]}}, "run_times": ["a learned potential's quench at 7 K/ps in LAMMPS, 4 melts to a run, 4 runs (400 to 401 atoms): 3,691 to 4,329 s each on 4 vCPUs (AMD EPYC).", "a learned potential's quench of 6 small cells in LAMMPS (82 atoms): 302 s on 4 vCPUs (AMD EPYC).", "r²SCAN relaxation, 6 runs (77 to 82 atoms): 64 to 81 s each on 16 vCPUs (Intel Xeon).", "r²SCAN single point, 6 runs (77 to 82 atoms): 7 to 13 s each on 16 vCPUs (Intel Xeon).", "HSE06 single point, 6 runs (77 to 82 atoms): 19 to 30 s each on 16 vCPUs (Intel Xeon)."]}